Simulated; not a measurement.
{"formula": "La2GeMoO8", "space_group": "I-4", "property": "effective masses", "method": {"name": "r²SCAN without spin–orbit coupling or phonons, as the bare bands' conductivity masses, averaged over each edge's carriers at 300 K", "program": "The DFT code and BoltzTraP2 26.3.1"}, "notes": ["A carrier's mass is the harmonic mean over directions.", "The distance to the next band is the least at one k-point, among the states within 0.1 eV of the edge.", "Values are capped at 50 mₑ. A heavier mass is only rough, and the interpolation's noise can make it far too light.", "Coordinates of k are in the reciprocal axes of the conventional cell.", "The remaining notes are on the crystal's structure and ground state.", "The gap in r²SCAN is typically 20 to 30% too narrow, by our tests."], "caution": "Some of these results are doubtful; see the notes after them.", "structure": {"cell": {"a": 5.292, "c": 11.701}, "sites": [["La", "2a", 0, 0, 0], ["La", "2c", 0, 0.5, 0.25], ["Ge", "2b", 0, 0, 0.5], ["Mo", "2d", 0, 0.5, 0.75], ["O", "8g", 0.14, 0.2511, 0.8292], ["O", "8g", 0.1505, 0.7625, 0.4162]], "relaxed_in": "r²SCAN", "starting_structure": "a guess, made by putting other elements into another crystal's structure, and relaxing or resizing it with learned potentials"}, "values": {"electron_mass_mₑ": 3.9, "electron_masses_by_direction_mₑ": {"in the ab plane": 2.6, "along c": "over 50"}, "electron_density_of_states_mass_mₑ": 6.0, "effective_density_of_conduction_states_at_300_K_per_cm3": 3.7e+20, "conduction_bottom_at": "zone-boundary point k = (0.5, 0.5, 0)", "distance_to_the_next_conduction_band_eV": 0.02, "hole_mass_mₑ": 5.6, "hole_masses_by_direction_mₑ": {"in the ab plane": 5.5, "along c": 5.9}, "hole_density_of_states_mass_mₑ": 14, "effective_density_of_valence_states_at_300_K_per_cm3": 1.3e+21, "valence_top_at": "zone-boundary point k = (0.5, 0, 0.5)", "distance_to_the_next_valence_band_eV": 0.0}, "ground_state": {"method": "r²SCAN", "program": "dft", "energy_above_hull_meV_per_atom": 0, "magnetic_order": "none"}, "notes_on_the_results": {"notes": ["Electrons, whose edge lies at the zone-boundary point k = (0.5, 0.5, 0): 2.62 mₑ in the ab plane and 71 along c, with a harmonic mean of 3.86. Their density-of-states mass, with all bands and valleys, is 6.02 mₑ. At the edge's own wavevector, the next band lies 0.69 eV higher. Among the states within 0.1 eV of the edge, that vertical distance falls to about 0.02 eV."], "on_the_method": {"known_error": "We have no test on bands as narrow as its electrons' and holes', whose masses depend strongly on the functional, and whose real carriers often hop as small polarons."}}, "run_times": {"this_property": ["r²SCAN single point with band energies, 2 runs (12 atoms, 75 k-points): 16 s (bands at 43 k-points) and 22 s (bands at 67 k-points) on 4 vCPUs (AMD EPYC).", "r²SCAN single point with band energies, 3 runs (12 atoms, 75 k-points): from 20 s (bands at 320 k-points) to 23 s (bands at 291 k-points) on 16 vCPUs (AMD EPYC), summing to 64 s.", "BoltzTraP2, band interpolation and Boltzmann transport (12 atoms, 7 bands, 361 irreducible k-points): 7 s on 4 vCPUs (AMD EPYC).", "Together these used 20 vCPU-minutes."]}}